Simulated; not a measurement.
{"formula": "SrSn4(PO4)6", "space_group": "R-3", "property": "orbital make-up of the electronic states", "method": {"name": "r²SCAN, with Löwdin's projections of the states", "program": "our DFT code", "known_error": "In our tests on 61 crystals, our DFT code and VASP agreed within 0.05 eV on a centre and 1 point on a share nine times in ten, but another choice of orbitals often changes a share by 10 to 60% of itself, and typically moves a centre by 0.1 eV, or by 0.3 for an early metal's d and 0.7 for a metal's p."}, "notes": ["Our DFT code projects the states on free atoms' orbitals, made orthogonal by Löwdin's method, and our own script averages over energy, so counts and shares are approximate.", "A shell's centre is the mean energy of the middle 80% of its filled states, over all its element's atoms, and its marks are the means around their 10% and 90% points. Its count includes its share of the bonds, so a formally empty shell has one too.", "What a shell has below the lowest energy that is counted, as in the 2s bands of N, O and F, is left out, so its count can be short.", "Energies are from the valence-band top, and states are counted down to −12 eV, or −17 for Sn 5s. A shell may have gaps between its marks, so its centre is a mean and needn't be a level. Weight in a distant band can pull a mark far out, and the centre too.", "The shares of the highest filled and the lowest empty state are means over any states that are degenerate with them. Those within 0.3 eV can differ, since a flatter band nearby can outweigh that state.", "The empty d shell of Sr is projected on for the shares, and not for the counts.", "The d shell of Sr is wide enough to take in part of the neighbours' states, so its weight in the filled states can be too high.", "These states are calculated without spin–orbit coupling, which would split Sn 5p.", "The remaining notes are on the crystal's structure and ground state.", "The gap in r²SCAN is typically 20 to 30% too narrow, by our tests."], "caution": "Some of these results are doubtful; see the notes after them.", "values": {"filled_shells": {"Sn 5s": {"electrons_per_atom": 0.6, "centre_eV": -8.11, "lower_mark_eV": -9.7, "upper_mark_eV": -3.8}, "Sn 5p": {"electrons_per_atom": 0.9, "centre_eV": -5.51, "lower_mark_eV": -8.0, "upper_mark_eV": -2.2}, "P 3p": {"electrons_per_atom": 1.0, "centre_eV": -4.89, "lower_mark_eV": -6.8, "upper_mark_eV": -2.3}, "O 2p": {"electrons_per_atom": 5.1, "centre_eV": -2.57, "lower_mark_eV": -6.7, "upper_mark_eV": -0.4}}, "shares_within_0.3_eV_of_the_valence_band_top_percent": {"O 2p": 98, "the rest": 1}, "shares_within_0.3_eV_of_the_conduction_band_bottom_percent": {"Sn 5s": 44, "O 2p": 15, "Sn 5p": 1, "P 3p": 1, "the rest": 40}, "shares_of_the_highest_filled_state_percent": {"O 2p": 98, "the rest": 1}, "shares_of_the_lowest_empty_state_percent": {"Sn 5s": 43, "O 2p": 13, "Sr 4d": 1, "the rest": 43}}, "structure": {"cell": {"a": 8.338, "c": 23.307}, "sites": [["Sr", "3a", 0, 0, 0], ["Sn", "6c", 0, 0, 0.1481], ["Sn", "6c", 0, 0, 0.3493], ["P", "18f", 0.0011, 0.2901, 0.7488], ["O", "18f", 0.009, 0.8023, 0.194], ["O", "18f", 0.0349, 0.2001, 0.0889], ["O", "18f", 0.0846, 0.2255, 0.3994], ["O", "18f", 0.0895, 0.2326, 0.7007]], "relaxed_in": "r²SCAN", "starting_structure": "a guess, made by putting other elements into another crystal's structure, and relaxing or resizing it with learned potentials"}, "ground_state": {"method": "r²SCAN", "program": "our DFT code", "energy_above_hull_meV_per_atom": 0, "magnetic_order": "none"}, "notes_on_the_results": {"notes": ["The rest of the states lies in shells that aren't named, such as most elements' outer s, or in no orbital, as between the atoms. At the conduction-band bottom it is so large that the named shells are a poor description. Most metals' empty p shells aren't projected on, so their neighbours' counts and shares take in part of that weight."]}, "run_times": {"this_property": ["Our DFT code, r²SCAN single point with density of states, 2 runs (35 atoms, 4×4×4 k-mesh, 8×8×8 k-mesh for the density of states): 60 to 70 s each on 16 vCPUs (AMD EPYC).", "Of these, the runs added for the analysis of the shells (methods run: r²SCAN) used 16 vCPU-minutes.", "Of these, the runs added for the analysis of the band edges (methods run: r²SCAN) used 19 vCPU-minutes.", "A calculation may also rest on runs that weren't added for it."]}}